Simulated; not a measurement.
{"material": "R-3m NaScO₂(10-14) on Pmc2₁ ScAlN₂(010) [wurtzite (10-10)]", "family": "junctions of semiconductors and insulators", "design": {"substrate": "ScAlN2", "film": "NaScO2", "fit": 1}, "method": "One abrupt interface between two stoichiometric slabs in vacuum, at 0 K, with the film strained to the substrate. Indices are on the axes of each space group's standard setting. Each crystal was relaxed beforehand in r²SCAN+rVV10 in VASP. The learned potential PET-MAD ranked its faces and endings, and with D3 chose the arrangement, and but for magnetic metals and some other magnets set the film's thinning and inner displacements and each slab's far face, which DFT holds as they are. r²SCAN+rVV10 in our DFT code (PAW, 480 eV, dipole correction) relaxed up to 6 Å on each side of the interface, and the same atoms of each slab alone, for up to three pairs of endings. The values are those of the pair with the highest work of separation less the cost of its two cuts, which is the potential's less what the bare slabs gain in DFT. Band edges are those of the unstrained bulk crystals in HSE06, plus any spin–orbit shift from r²SCAN in VASP, lined up by the atoms' potentials in each slab's middle, and followed to the interface along any field there.", "check_against_measurements": {"summary": "The valence offsets were compared with published measurements on 103 pairs, whatever face was measured, and the conduction offsets on 40, many of them derived from measured gaps. They were 0.91 and 0.93 eV off (root mean square). Half of the valence offsets were within 0.38 eV, but 19 missed by over 1 eV, and the worst by 3.9 eV. Sorted afterwards, those with a face that is said to be made neutral by a partly filled plane, or with a warning of a field, did no better than predicting no change, and those with a gap of over 6 eV were about 1.2 eV off. The work and the dipole are unchecked. About a fifth of the library was added after this comparison: most of its magnets, ordered alloys and semimetals, every crystal of over 24 atoms, and those with Pr, Nd or a noble gas.", "properties": {"valence offset": {"bar": "missed, with a mean error in a change of 0.92 eV, against a bar of 0.35 and 1.76 for predicting no change", "least_change_taken_as_resolved": "0.95 eV"}, "conduction offset": {"bar": "missed, with a mean error in a change of 0.70 eV, against a bar of 0.35 and 1.42 for predicting no change", "least_change_taken_as_resolved": "0.95 eV"}}}, "known_limit": "Our DFT code often warns that a k-mesh, which is shifted off Γ, lacks the crystal's symmetry. For 107 bulk crystals with that warning, the HSE06 gaps were within 0.1 eV of VASP's. Its effect on the slabs is untested.", "warnings": ["Under this face, ScAlN₂'s ordered cell has planes with unlike shares of Sc and Al, where a random alloy's are alike. So its bare levels and the values belong to this ordering and ending, and needn't be the alloy's.", "ScAlN₂ is a small ordered cell, which stands for a crystal whose mixed atoms are usually disordered. Its gap and band edges may differ from a random one's by a few tenths of an eV.", "Nothing tests how far the two crystals would react in time, or whether this interface could be grown. Other faces, endings or oxygen contents can give very different values."], "substrate": {"formula": "ScAlN2", "space_group": "Pmc2_1", "lattice_lengths_A": [3.322, 5.916, 4.934], "face": "(010)", "cells_in_the_ending": 1, "outer_planes_before_relaxing": "ScN, AlN at 1.0 Å, AlN at 2.8 Å", "on_the_relaxed_bare_face": "each element's outermost atom lies at a depth of 0.0 Å for Sc, 0.1 Å for N and 0.9 Å for Al", "hse06_gap_eV": 4.21, "r2scan_rvv10_gap_without_spin_orbit_coupling_eV": 3.37, "spin_orbit_coupling_included": false, "bare_ionisation_energy_eV": 4.49, "bare_electron_affinity_eV": 0.28}, "film": {"formula": "NaScO2", "space_group": "R-3m", "lattice_lengths_A": [3.155, 3.155, 16.061], "face": "(10-14)", "cells_in_the_ending": 1, "outer_planes_before_relaxing": "NaScO₂, NaScO₂ at 2.4 Å", "on_the_relaxed_bare_face": "each element's outermost atom lies at a depth of 0.0 Å for Na, 0.0 Å for O and 0.2 Å for Sc", "note": "The lattice lengths are the unstrained crystal's, and the bare levels the strained film's.", "hse06_gap_eV": 5.79, "r2scan_rvv10_gap_without_spin_orbit_coupling_eV": 4.54, "spin_orbit_coupling_included": false, "bare_ionisation_energy_eV": 6.13, "bare_electron_affinity_eV": 0.35}, "fit": "3 cells of NaScO₂(10-14) on 4 of ScAlN₂(010), with [20-2-1] along [100], in 65.6 Å² and 224 atoms; the film is strained by +4.3% and +2.6% in the plane and −1.7% along its normal", "values": {"valence_offset_eV": -2.14, "conduction_offset_eV": -0.56, "work_of_separation_J_per_m2": 1.33, "shortest_distance_across_A": 2.16, "interface_dipole_eV": -0.49, "alignment": "staggered (type II), with the lower conduction edge in NaScO₂ and the higher valence edge in ScAlN₂"}, "standard_errors": {}, "definitions": {"valence_offset_eV": "The film's valence edge less the substrate's.", "conduction_offset_eV": "The film's conduction edge less the substrate's.", "work_of_separation_J_per_m2": "The energy to part the interface into two relaxed slabs, with the film still strained.", "shortest_distance_across_A": "The shortest distance between an atom of the substrate and one of the film.", "interface_dipole_eV": "How far joining raises the film's levels against the substrate's, from where a common vacuum level puts them."}, "search": ["the learned potential PET-MAD, with D3's dispersion, relaxed 32 placings, and has a work of separation of 1.49 J/m² for this one", "ScAlN₂ ends, before relaxing and in one cell of its face, in ScN, AlN at 1.0 Å, AlN at 2.8 Å", "NaScO₂ ends, before relaxing and in one cell of its face, in NaScO₂, NaScO₂ at 2.4 Å", "ScAlN₂'s indices are on its ordered cell's axes, and its (010) is the (10-10) face of its parent wurtzite"], "other_endings": [], "bonding": "shortest distance across 2.16 Å (O–Sc, the film's atom first); contacts within 1.17 times their covalent radii and 0.7 Å of both atoms' shortest: O–Sc 6.1 per nm² at 2.16–2.29 Å, Sc–N 3.1 per nm² at 2.27–2.42 Å, Na–N 3.1 per nm² at 2.49–2.53 Å, Sc–Sc 1.5 per nm² at 2.91 Å, Na–Al 1.5 per nm² at 3.15 Å", "structure": {"cell_A": [[6.643, 0.0, 0.0], [0.0, 9.868, 0.0], [0.0, 0.0, 53.76]], "symbols": "Sc N Al N N Al N Sc Sc N Al N N Al N Sc Sc N Al N N Al N Sc Sc N Al N N Al N Sc Sc N Al N N Al N Sc Sc N Al N N Al N Sc Sc N Al N N Al N Sc Sc N Al N N Al N Sc Sc N Al N N Al N Sc Sc N Al N N Al N Sc Sc N Al N N Al N Sc Sc N Al N N Al N Sc Sc N Al N N Al N Sc Sc N Al N N Al N Sc Sc N Al N N Al N Sc Sc N Al N N Al N Sc O Na Sc O O Na Sc O O Na Sc O O Na Sc O O Na Sc O O Na Sc O O Na Sc O O Na Sc O O Na Sc O O Na Sc O O Na Sc O O Na Sc O O Na Sc O O Na Sc O O Na Sc O O Na Sc O O Na Sc O O Na Sc O O Na Sc O O Na Sc O O Na Sc O O Na Sc O O Na Sc O O Na Sc O", "substrate_atoms": 128, "positions_from_the_learned_potential_A": [[6.64, 9.84, 7.22], [6.64, 2.86, 7.24], [1.65, 2.43, 8.08], [1.65, 0.51, 8.22], [1.66, 2.97, 9.89], [1.66, 4.84, 10.01], [6.64, 0.31, 10.92], [6.64, 2.47, 10.97], [0.0, 0.0, 13.03], [0.0, 2.77, 13.08], [1.66, 2.38, 14.01], [1.66, 0.5, 14.13], [1.66, 2.96, 15.78], [1.66, 4.84, 15.9], [0.0, 0.31, 16.83], [0.0, 2.47, 16.87], [0.0, 0.0, 18.95], [0.0, 2.77, 19.0], [1.66, 2.38, 19.93], [1.66, 0.5, 20.04], [1.66, 2.96, 21.7], [1.66, 4.84, 21.82], [0.0, 0.31, 22.74], [0.0, 2.47, 22.79], [0.0, 0.0, 24.83], [6.63, 2.8, 24.93], [1.65, 2.45, 25.86], [1.66, 0.57, 25.86], [1.6, 2.97, 27.72], [1.71, 4.93, 27.8], [0.08, 0.16, 28.61], [6.57, 2.24, 28.73], [6.64, 4.9, 7.22], [6.64, 7.8, 7.24], [1.65, 7.37, 8.08], [1.65, 5.45, 8.22], [1.66, 7.9, 9.89], [1.66, 9.78, 10.01], [6.64, 5.24, 10.92], [6.64, 7.41, 10.97], [0.0, 4.94, 13.03], [0.0, 7.71, 13.08], [1.66, 7.31, 14.01], [1.66, 5.43, 14.13], [1.66, 7.9, 15.78], [1.66, 9.78, 15.9], [0.0, 5.24, 16.83], [0.0, 7.4, 16.87], [0.0, 4.94, 18.95], [0.0, 7.71, 19.0], [1.66, 7.31, 19.93], [1.66, 5.43, 20.04], [1.66, 7.9, 21.7], [1.66, 9.78, 21.82], [0.0, 5.24, 22.74], [0.0, 7.4, 22.79], [0.01, 4.93, 24.86], [6.64, 7.67, 24.88], [1.66, 7.24, 25.76], [1.68, 5.37, 25.95], [1.62, 7.91, 27.46], [1.69, 9.75, 27.55], [0.11, 5.52, 28.71], [6.6, 7.6, 28.61], [3.32, 9.84, 7.22], [3.32, 2.86, 7.24], [4.98, 2.43, 8.08], [4.98, 0.51, 8.22], [4.98, 2.97, 9.89], [4.98, 4.84, 10.01], [3.32, 0.31, 10.92], [3.32, 2.47, 10.97], [3.32, 0.0, 13.03], [3.32, 2.77, 13.08], [4.98, 2.38, 14.01], [4.98, 0.5, 14.13], [4.98, 2.96, 15.78], [4.98, 4.84, 15.9], [3.32, 0.31, 16.83], [3.32, 2.47, 16.87], [3.32, 0.0, 18.95], [3.32, 2.77, 19.0], [4.98, 2.38, 19.93], [4.98, 0.5, 20.04], [4.98, 2.96, 21.7], [4.98, 4.84, 21.82], [3.32, 0.31, 22.74], [3.32, 2.47, 22.79], [3.34, 0.02, 24.85], [3.33, 2.8, 24.94], [4.98, 2.45, 25.89], [5.01, 0.57, 25.91], [4.96, 2.97, 27.77], [5.02, 4.94, 27.84], [3.33, 0.2, 28.46], [3.2, 2.22, 28.72], [3.32, 4.9, 7.22], [3.32, 7.8, 7.24], [4.98, 7.37, 8.08], [4.98, 5.45, 8.22], [4.98, 7.9, 9.89], [4.98, 9.78, 10.01], [3.32, 5.24, 10.92], [3.32, 7.41, 10.97], [3.32, 4.94, 13.03], [3.32, 7.71, 13.08], [4.98, 7.31, 14.01], [4.98, 5.43, 14.13], [4.98, 7.9, 15.78], [4.98, 9.78, 15.9], [3.32, 5.24, 16.83], [3.32, 7.4, 16.87], [3.32, 4.94, 18.95], [3.32, 7.71, 19.0], [4.98, 7.31, 19.93], [4.98, 5.43, 20.04], [4.98, 7.9, 21.7], [4.98, 9.78, 21.82], [3.32, 5.24, 22.74], [3.32, 7.4, 22.79], [3.35, 4.93, 24.87], [3.33, 7.68, 24.88], [4.99, 7.25, 25.81], [5.02, 5.37, 25.98], [4.97, 7.91, 27.53], [4.98, 9.75, 27.61], [3.37, 5.49, 28.59], [3.21, 7.57, 28.62], [2.0, 6.42, 46.51], [0.05, 4.78, 46.54], [3.27, 4.79, 46.33], [4.76, 3.13, 46.32], [3.5, 4.78, 44.33], [1.58, 6.43, 44.22], [4.96, 6.43, 44.26], [6.35, 4.78, 44.12], [5.07, 6.42, 42.13], [3.17, 4.79, 42.02], [6.49, 4.79, 42.02], [1.27, 3.16, 41.91], [0.01, 4.77, 39.91], [4.75, 6.43, 39.8], [1.43, 6.43, 39.8], [2.85, 4.8, 39.69], [1.58, 6.42, 37.69], [6.33, 4.79, 37.58], [3.01, 4.79, 37.58], [4.42, 3.16, 37.47], [3.16, 4.77, 35.47], [1.25, 6.48, 35.37], [4.58, 6.46, 35.39], [5.99, 4.81, 35.33], [4.72, 6.43, 33.26], [2.85, 4.88, 33.32], [6.15, 4.83, 33.28], [0.96, 3.05, 33.24], [6.32, 4.67, 31.31], [4.44, 3.36, 31.12], [1.1, 6.15, 30.89], [2.47, 4.76, 31.22], [2.0, 9.71, 46.51], [0.05, 8.07, 46.54], [3.27, 8.08, 46.33], [4.76, 6.42, 46.32], [3.5, 8.07, 44.33], [1.58, 9.72, 44.22], [4.96, 9.72, 44.26], [6.35, 8.07, 44.12], [5.07, 9.71, 42.13], [3.17, 8.08, 42.02], [6.49, 8.08, 42.02], [1.27, 6.45, 41.91], [0.01, 8.06, 39.91], [4.75, 9.72, 39.8], [1.43, 9.72, 39.8], [2.85, 8.09, 39.69], [1.58, 9.71, 37.69], [6.33, 8.08, 37.58], [3.01, 8.08, 37.58], [4.42, 6.45, 37.47], [3.16, 8.06, 35.47], [1.24, 9.7, 35.34], [4.57, 9.71, 35.35], [6.0, 8.1, 35.18], [4.71, 9.73, 33.17], [2.8, 8.04, 32.98], [6.12, 8.06, 33.01], [0.89, 6.49, 33.02], [6.25, 8.01, 30.83], [4.43, 6.06, 30.83], [1.01, 9.71, 30.67], [2.33, 7.98, 30.55], [2.0, 3.14, 46.51], [0.05, 1.49, 46.54], [3.27, 1.5, 46.33], [4.76, 9.71, 46.32], [3.5, 1.49, 44.33], [1.58, 3.14, 44.22], [4.96, 3.14, 44.26], [6.35, 1.49, 44.12], [5.07, 3.13, 42.13], [3.17, 1.5, 42.02], [6.49, 1.5, 42.02], [1.27, 9.74, 41.91], [0.01, 1.48, 39.91], [4.75, 3.14, 39.8], [1.43, 3.14, 39.8], [2.85, 1.52, 39.69], [1.58, 3.13, 37.69], [6.33, 1.5, 37.58], [3.01, 1.5, 37.58], [4.42, 9.74, 37.47], [3.16, 1.48, 35.47], [1.27, 3.11, 35.43], [4.57, 3.13, 35.39], [6.0, 1.44, 35.22], [4.75, 3.13, 33.33], [2.85, 1.45, 33.14], [6.11, 1.49, 33.14], [0.88, 9.73, 32.78], [6.34, 1.75, 30.91], [4.35, 9.81, 30.71], [1.21, 3.22, 31.3], [2.57, 1.79, 30.73]], "relaxed_positions_A": [[6.64, 9.84, 7.22], [6.64, 2.86, 7.24], [1.65, 2.43, 8.08], [1.65, 0.51, 8.22], [1.66, 2.97, 9.89], [1.66, 4.84, 10.01], [6.64, 0.31, 10.92], [6.64, 2.47, 10.97], [0.0, 0.0, 13.03], [0.0, 2.77, 13.08], [1.66, 2.38, 14.01], [1.66, 0.5, 14.13], [1.66, 2.96, 15.78], [1.66, 4.84, 15.9], [0.0, 0.31, 16.83], [0.0, 2.47, 16.87], [0.0, 0.0, 18.95], [0.0, 2.77, 19.0], [1.66, 2.38, 19.93], [1.66, 0.5, 20.04], [1.66, 2.96, 21.7], [1.66, 4.84, 21.82], [0.0, 0.31, 22.74], [0.0, 2.47, 22.79], [0.01, 0.0, 24.83], [6.64, 2.81, 24.92], [1.65, 2.44, 25.86], [1.66, 0.56, 25.87], [1.59, 2.95, 27.72], [1.71, 4.92, 27.82], [0.08, 0.16, 28.63], [6.57, 2.25, 28.75], [6.64, 4.9, 7.22], [6.64, 7.8, 7.24], [1.65, 7.37, 8.08], [1.65, 5.45, 8.22], [1.66, 7.9, 9.89], [1.66, 9.78, 10.01], [6.64, 5.24, 10.92], [6.64, 7.41, 10.97], [0.0, 4.94, 13.03], [0.0, 7.71, 13.08], [1.66, 7.31, 14.01], [1.66, 5.43, 14.13], [1.66, 7.9, 15.78], [1.66, 9.78, 15.9], [0.0, 5.24, 16.83], [0.0, 7.4, 16.87], [0.0, 4.94, 18.95], [0.0, 7.71, 19.0], [1.66, 7.31, 19.93], [1.66, 5.43, 20.04], [1.66, 7.9, 21.7], [1.66, 9.78, 21.82], [0.0, 5.24, 22.74], [0.0, 7.4, 22.79], [0.01, 4.93, 24.86], [6.64, 7.69, 24.88], [1.66, 7.24, 25.77], [1.68, 5.37, 25.96], [1.62, 7.9, 27.47], [1.69, 9.75, 27.56], [0.12, 5.51, 28.74], [6.6, 7.61, 28.63], [3.32, 9.84, 7.22], [3.32, 2.86, 7.24], [4.98, 2.43, 8.08], [4.98, 0.51, 8.22], [4.98, 2.97, 9.89], [4.98, 4.84, 10.01], [3.32, 0.31, 10.92], [3.32, 2.47, 10.97], [3.32, 0.0, 13.03], [3.32, 2.77, 13.08], [4.98, 2.38, 14.01], [4.98, 0.5, 14.13], [4.98, 2.96, 15.78], [4.98, 4.84, 15.9], [3.32, 0.31, 16.83], [3.32, 2.47, 16.87], [3.32, 0.0, 18.95], [3.32, 2.77, 19.0], [4.98, 2.38, 19.93], [4.98, 0.5, 20.04], [4.98, 2.96, 21.7], [4.98, 4.84, 21.82], [3.32, 0.31, 22.74], [3.32, 2.47, 22.79], [3.34, 0.02, 24.85], [3.33, 2.8, 24.94], [4.99, 2.44, 25.89], [5.01, 0.56, 25.91], [4.96, 2.95, 27.77], [5.02, 4.93, 27.85], [3.33, 0.21, 28.47], [3.2, 2.22, 28.73], [3.32, 4.9, 7.22], [3.32, 7.8, 7.24], [4.98, 7.37, 8.08], [4.98, 5.45, 8.22], [4.98, 7.9, 9.89], [4.98, 9.78, 10.01], [3.32, 5.24, 10.92], [3.32, 7.41, 10.97], [3.32, 4.94, 13.03], [3.32, 7.71, 13.08], [4.98, 7.31, 14.01], [4.98, 5.43, 14.13], [4.98, 7.9, 15.78], [4.98, 9.78, 15.9], [3.32, 5.24, 16.83], [3.32, 7.4, 16.87], [3.32, 4.94, 18.95], [3.32, 7.71, 19.0], [4.98, 7.31, 19.93], [4.98, 5.43, 20.04], [4.98, 7.9, 21.7], [4.98, 9.78, 21.82], [3.32, 5.24, 22.74], [3.32, 7.4, 22.79], [3.35, 4.93, 24.88], [3.34, 7.69, 24.89], [4.99, 7.25, 25.81], [5.02, 5.38, 25.99], [4.97, 7.91, 27.54], [4.98, 9.75, 27.62], [3.37, 5.47, 28.61], [3.21, 7.55, 28.63], [2.01, 6.42, 46.54], [0.07, 4.77, 46.58], [3.28, 4.78, 46.36], [4.77, 3.13, 46.35], [3.51, 4.78, 44.37], [1.59, 6.42, 44.26], [4.97, 6.42, 44.3], [6.36, 4.78, 44.16], [5.09, 6.41, 42.17], [3.19, 4.78, 42.06], [6.51, 4.78, 42.06], [1.28, 3.15, 41.95], [0.02, 4.77, 39.95], [4.76, 6.43, 39.84], [1.44, 6.43, 39.84], [2.86, 4.8, 39.73], [1.6, 6.41, 37.73], [6.34, 4.78, 37.62], [3.02, 4.78, 37.62], [4.44, 3.15, 37.51], [3.17, 4.77, 35.51], [1.25, 6.49, 35.39], [4.59, 6.46, 35.41], [6.0, 4.8, 35.36], [4.72, 6.42, 33.29], [2.85, 4.87, 33.35], [6.15, 4.83, 33.3], [0.95, 3.04, 33.27], [6.31, 4.64, 31.33], [4.42, 3.34, 31.14], [1.08, 6.13, 30.87], [2.45, 4.74, 31.25], [2.01, 9.71, 46.54], [0.07, 8.06, 46.58], [3.28, 8.07, 46.36], [4.77, 6.42, 46.35], [3.51, 8.06, 44.37], [1.59, 9.71, 44.26], [4.97, 9.71, 44.3], [6.36, 8.07, 44.16], [5.09, 9.7, 42.17], [3.19, 8.07, 42.06], [6.51, 8.07, 42.06], [1.28, 6.44, 41.95], [0.02, 8.06, 39.95], [4.76, 9.71, 39.84], [1.44, 9.72, 39.84], [2.86, 8.09, 39.73], [1.6, 9.7, 37.73], [6.34, 8.07, 37.62], [3.02, 8.07, 37.62], [4.44, 6.44, 37.51], [3.17, 8.06, 35.51], [1.25, 9.69, 35.34], [4.59, 9.7, 35.37], [6.0, 8.09, 35.21], [4.7, 9.73, 33.21], [2.8, 8.02, 32.98], [6.12, 8.05, 33.0], [0.88, 6.48, 33.04], [6.21, 8.01, 30.85], [4.43, 6.03, 30.83], [1.02, 9.73, 30.68], [2.28, 7.97, 30.53], [2.01, 3.13, 46.54], [0.07, 1.48, 46.58], [3.28, 1.49, 46.36], [4.77, 9.71, 46.35], [3.51, 1.49, 44.37], [1.59, 3.13, 44.26], [4.97, 3.13, 44.3], [6.36, 1.49, 44.16], [5.09, 3.12, 42.17], [3.19, 1.49, 42.06], [6.51, 1.49, 42.06], [1.28, 9.73, 41.95], [0.02, 1.48, 39.95], [4.76, 3.14, 39.84], [1.44, 3.14, 39.84], [2.86, 1.51, 39.73], [1.6, 3.12, 37.73], [6.34, 1.49, 37.62], [3.02, 1.49, 37.62], [4.44, 9.73, 37.51], [3.17, 1.48, 35.51], [1.27, 3.1, 35.46], [4.58, 3.12, 35.41], [6.0, 1.43, 35.25], [4.74, 3.12, 33.36], [2.85, 1.44, 33.16], [6.11, 1.47, 33.15], [0.87, 9.72, 32.8], [6.31, 1.74, 30.95], [4.38, 9.82, 30.71], [1.2, 3.21, 31.33], [2.52, 1.75, 30.73]], "largest_force_eV_per_A": 0.012}, "run_times": ["structure search with the learned potential PET-MAD and D3 (224 atoms): 567 s on 16 vCPUs (AMD EPYC).", "r²SCAN+rVV10 potentials and edges of a bulk crystal in our DFT code, 2 runs (4 to 8 atoms): 4 s each on 16 vCPUs (AMD EPYC).", "HSE06 band edges of a bulk crystal in our DFT code, 2 runs (4 to 8 atoms): 5 to 6 s each on 16 vCPUs (AMD EPYC).", "r²SCAN+rVV10 relaxation of a slab in our DFT code, 3 runs (96 to 224 atoms): 87 to 728 s each on 16 vCPUs (Intel Xeon).", "r²SCAN+rVV10 single point of a slab in our DFT code, 3 runs (96 to 224 atoms): 64 to 156 s each on 16 vCPUs (Intel Xeon)."]}